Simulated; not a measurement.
{"formula": "Eu3Ir2H12", "space_group": "P-3m1", "property": "effective masses", "method": {"name": "r²SCAN without spin–orbit coupling or phonons, as the bare bands' conductivity masses, averaged over each edge's carriers at 300 K", "program": "The DFT code and BoltzTraP2 26.3.1", "known_error": "We have no test on magnets or on bands as narrow as its holes', whose masses depend strongly on the functional, and whose real carriers often hop as small polarons."}, "notes": ["A carrier's mass is the harmonic mean over directions.", "The distance to the next band is the least at one k-point, among the states within 0.1 eV of the edge.", "A density-of-states mass is that of one band with both spins which would hold as many carriers.", "The moments are held in their order, which a real crystal may have lost at 300 K. Another order, even of nearly the same energy, can halve or double a heavy mass.", "Values are capped at 50 mₑ. A heavier mass is only rough, and the interpolation's noise can make it far too light.", "r²SCAN puts europium's filled 4f states too high, so the holes here may be theirs where a real crystal's aren't.", "Coordinates of k are in the reciprocal axes of the conventional cell.", "The remaining notes are on the crystal's structure and ground state.", "r²SCAN can make the volume of a compound of divalent Eu 5% too small.", "r²SCAN puts europium's filled 4f states too high, so the real gap may be much wider than r²SCAN's.", "The ground state's two gaps alone don't show whether spin–orbit coupling has inverted the bands.", "With spin–orbit coupling a gap in r²SCAN is usually too narrow, unless the bands are inverted, so it needn't be nearer the real one than the gap without.", "r²SCAN can choose the wrong magnetic order, or give one to a crystal that really has none."], "caution": "Some of these results are doubtful; see the notes after them.", "structure": {"cell": {"a": 5.1, "c": 8.442}, "sites": [["Eu", "1a", 0, 0, 0], ["Eu", "2d", "1/3", "2/3", 0.3625], ["Ir", "2d", "1/3", "2/3", 0.7522], ["H", "6i", 0.1771, 0.8229, 0.6387], ["H", "6i", 0.4848, 0.5152, 0.8696]], "relaxed_in": "r²SCAN", "starting_structure": "a guess, made by putting other elements into another crystal's structure, and relaxing or resizing it with learned potentials"}, "values": {"electron_mass_mₑ": 1.0, "electron_masses_by_direction_mₑ": {"in the ab plane": 0.87, "along c": 1.6}, "electron_density_of_states_mass_mₑ": 1.9, "effective_density_of_conduction_states_at_300_K_per_cm3": 6.4e+19, "conduction_bottom_at": "K", "distance_to_the_next_conduction_band_of_its_spin_eV": 0.56, "distance_to_the_conduction_bottom_of_the_other_spin_eV": 0.26, "hole_mass_mₑ": "over 50", "hole_masses_by_direction_mₑ": {"in the ab plane": "over 50", "along c": "over 50"}, "hole_density_of_states_mass_mₑ": 49, "effective_density_of_valence_states_at_300_K_per_cm3": 8.6e+21, "valence_top_at": "near k = (0.26, 0.26, 0)", "distance_to_the_next_valence_band_of_its_spin_eV": 0.01, "distance_to_the_valence_top_of_the_other_spin_eV": "over 3"}, "ground_state": {"method": "r²SCAN", "program": "dft", "energy_above_hull_meV_per_atom": 0, "magnetic_order": "ferromagnetic"}, "notes_on_the_results": {"notes": ["Spin–orbit coupling, which is left out, takes much of r²SCAN's gap, so the real masses may be far from these, and even several times lighter.", "The valence band comes within 0.02 eV of its top at K too.", "Holes, whose edge lies at a point near k = (0.26, 0.26, 0): 87 mₑ in the ab plane and 300 along c, with a harmonic mean of 110. Their band comes within 0.02 eV of that edge at K, where the gap counts as direct. Their density-of-states mass, that of one band with both spins which would hold as many carriers as all their valleys do, is 49.0 mₑ. At the edge's own wavevector, the next band of its spin lies 0.02 eV lower. Among the states within 0.1 eV of the edge, that vertical distance falls to about 0.01 eV. The other spin's edge lies about 3.34 eV lower.", "The gap of these bands, 0.24 eV, is well under HSE06's, 1.89, so their edges may be other states than the real ones, or have other shapes."]}, "run_times": {"this_property": ["r²SCAN single point with band energies, 6 runs (17 atoms, 8×8×8 k-mesh, spin-polarised): from 13 s (bands at 1 k-point) to 23 s (bands at 320 k-points) on 16 vCPUs (AMD EPYC), summing to 1.8 min.", "BoltzTraP2, band interpolation and Boltzmann transport (17 atoms, 22 bands, 438 irreducible k-points): 14 s on 4 vCPUs (AMD EPYC).", "Together these used 30 vCPU-minutes."]}}